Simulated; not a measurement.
{"series": "Co clusters on bare θ-TaN(0001), ending in Ta", "what_changes": "the number of atoms", "about": "These values are gathered from the members' own records, and the series may have further members that aren't given here. A pair of members is compared in the methods that have both. The methods disagree on it if two put it in opposite orders, each by more than any stated margin, and it's otherwise too close to tell if one is within that margin. Signs are counted likewise. A percentage is null where the mean size is within the margin. Agreement between methods doesn't show that they're right.", "quantities": [{"quantity": "binding of the last atom, against a lone adatom, in eV", "methods_and_checks": ["Slab DFT in our DFT code, on the lowest flat and heaped clusters that a search with learned potentials and DFT found. Each semilocal method relaxed those, and any hybrid's or VASP's values are single points. A positive binding is a gain. One that breaks or much stretches a bond of the slab counts as reacted, and is used only where no other was found, or where most clusters react. A cluster is heaped if an atom sits on top of others, or stands over 1.2 Å above one and clearly further from the slab, so an upright one counts. Any other is called flat, and can be tilted, puckered or even three-dimensional. Either may be a saddle. This method missed our own marks against measurements. In r²SCAN+rVV10, dimers' binding on metals had a median error of 47% (0.09 eV; always guessing the measured median gives 34%), too strong in 6 of 14, with the right sign in 10 of 11 changes over 0.1 eV. Lone atoms' binding, nearly all on metals, had a median error of 26% (0.53 eV; always guessing the measured median gives 15%), too strong in 21 of 26, with the right sign in 48 of 62 changes over 0.1 eV. Whether the flat cluster of six is the lower gave the observed wetting in 50 of 59 pairs, and wrongly said 'wets' in 9 and 'does not wet' in 0, while guessing that metals alone are wetted gets 50. No nitride, silica or passivated face was among these. The search can miss a form's lowest cluster, and the slab, its mesh or a sheet's cell can be too small. A search of twice the effort from another seed, on 25 random pairs whose surface mostly stays intact, ended over 0.1 eV lower for 8 of 129 structures and as much higher for 1 (by at most 1.2 eV, or 11% of that one's binding against free atoms). It found 6 forms that the first hadn't, and missed 3. With a denser mesh (and a metal one layer thicker) or a wider sheet, the binding per atom of 12 clusters of four against free atoms moved by at most 0.09 eV (2%). Heaped less flat moved by at most 0.11 eV (10% of its mean size), but for one case whose new search missed the lowest heap, by 2.0 eV."], "members": [{"member": "2 atoms", "note": "Its own record lists doubts.", "PBEsol": -0.08, "RPBE": -0.09}, {"member": "3 atoms", "note": "Its own record lists doubts.", "PBEsol": 0.06, "RPBE": -0.04}, {"member": "4 atoms", "note": "Its own record lists doubts.", "PBEsol": 0.0}, {"member": "5 atoms", "note": "Its own record lists doubts.", "PBEsol": 0.14, "RPBE": 0.05}, {"member": "6 atoms", "note": "Its own record lists doubts.", "PBEsol": 0.45, "RPBE": 0.22}]}, {"quantity": "energy per atom over the bulk metal, in eV", "methods_and_checks": ["Slab DFT in our DFT code, on the lowest flat and heaped clusters that a search with learned potentials and DFT found. Each semilocal method relaxed those, and any hybrid's or VASP's values are single points. A positive binding is a gain. One that breaks or much stretches a bond of the slab counts as reacted, and is used only where no other was found, or where most clusters react. A cluster is heaped if an atom sits on top of others, or stands over 1.2 Å above one and clearly further from the slab, so an upright one counts. Any other is called flat, and can be tilted, puckered or even three-dimensional. Either may be a saddle. This method missed our own marks against measurements. In r²SCAN+rVV10, dimers' binding on metals had a median error of 47% (0.09 eV; always guessing the measured median gives 34%), too strong in 6 of 14, with the right sign in 10 of 11 changes over 0.1 eV. Lone atoms' binding, nearly all on metals, had a median error of 26% (0.53 eV; always guessing the measured median gives 15%), too strong in 21 of 26, with the right sign in 48 of 62 changes over 0.1 eV. Whether the flat cluster of six is the lower gave the observed wetting in 50 of 59 pairs, and wrongly said 'wets' in 9 and 'does not wet' in 0, while guessing that metals alone are wetted gets 50. No nitride, silica or passivated face was among these. The search can miss a form's lowest cluster, and the slab, its mesh or a sheet's cell can be too small. A search of twice the effort from another seed, on 25 random pairs whose surface mostly stays intact, ended over 0.1 eV lower for 8 of 129 structures and as much higher for 1 (by at most 1.2 eV, or 11% of that one's binding against free atoms). It found 6 forms that the first hadn't, and missed 3. With a denser mesh (and a metal one layer thicker) or a wider sheet, the binding per atom of 12 clusters of four against free atoms moved by at most 0.09 eV (2%). Heaped less flat moved by at most 0.11 eV (10% of its mean size), but for one case whose new search missed the lowest heap, by 2.0 eV."], "members": [{"member": "2 atoms", "note": "Its own record lists doubts.", "PBEsol": 0.18, "r²SCAN+rVV10": 0.16, "RPBE": -0.03}, {"member": "3 atoms", "note": "Its own record lists doubts.", "PBEsol": 0.15, "r²SCAN+rVV10": 0.13, "RPBE": -0.04}, {"member": "4 atoms", "note": "Its own record lists doubts.", "PBEsol": 0.15, "RPBE": -0.02}, {"member": "5 atoms", "note": "Its own record lists doubts.", "r²SCAN+rVV10": 0.03, "RPBE": -0.04}, {"member": "6 atoms", "note": "Its own record lists doubts.", "PBEsol": 0.05, "RPBE": -0.08}]}, {"quantity": "heaped less flat, for the whole cluster (positive if flat is lower), in eV", "methods_and_checks": ["Slab DFT in our DFT code, on the lowest flat and heaped clusters that a search with learned potentials and DFT found. Each semilocal method relaxed those, and any hybrid's or VASP's values are single points. A positive binding is a gain. One that breaks or much stretches a bond of the slab counts as reacted, and is used only where no other was found, or where most clusters react. A cluster is heaped if an atom sits on top of others, or stands over 1.2 Å above one and clearly further from the slab, so an upright one counts. Any other is called flat, and can be tilted, puckered or even three-dimensional. Either may be a saddle. This method missed our own marks against measurements. In r²SCAN+rVV10, dimers' binding on metals had a median error of 47% (0.09 eV; always guessing the measured median gives 34%), too strong in 6 of 14, with the right sign in 10 of 11 changes over 0.1 eV. Lone atoms' binding, nearly all on metals, had a median error of 26% (0.53 eV; always guessing the measured median gives 15%), too strong in 21 of 26, with the right sign in 48 of 62 changes over 0.1 eV. Whether the flat cluster of six is the lower gave the observed wetting in 50 of 59 pairs, and wrongly said 'wets' in 9 and 'does not wet' in 0, while guessing that metals alone are wetted gets 50. No nitride, silica or passivated face was among these. The search can miss a form's lowest cluster, and the slab, its mesh or a sheet's cell can be too small. A search of twice the effort from another seed, on 25 random pairs whose surface mostly stays intact, ended over 0.1 eV lower for 8 of 129 structures and as much higher for 1 (by at most 1.2 eV, or 11% of that one's binding against free atoms). It found 6 forms that the first hadn't, and missed 3. With a denser mesh (and a metal one layer thicker) or a wider sheet, the binding per atom of 12 clusters of four against free atoms moved by at most 0.09 eV (2%). Heaped less flat moved by at most 0.11 eV (10% of its mean size), but for one case whose new search missed the lowest heap, by 2.0 eV."], "members": [{"member": "4 atoms", "note": "Its own record lists doubts.", "PBEsol": 1.85, "r²SCAN+rVV10": 1.56, "RPBE": 1.61}, {"member": "5 atoms", "note": "Its own record lists doubts.", "PBEsol": 1.92, "r²SCAN+rVV10": 1.67, "RPBE": 1.67}, {"member": "6 atoms", "note": "Its own record lists doubts.", "PBEsol": 1.98, "r²SCAN+rVV10": 1.53, "RPBE": 1.61}], "agreement": {"margin": 0.05, "r²SCAN+rVV10 against PBEsol": {"on_each_member's_sign": {"agree": 3, "disagree": 0}, "on_each_pair's_order": {"agree": 1, "disagree": 1, "too_close_to_tell": 1}, "mean_difference": -0.33, "mean_absolute_difference_as_percent_of_the_mean_size": 17.2, "mean_absolute_difference_in_changes_between_members_as_percent_of_their_mean_size": 153.8}, "RPBE against PBEsol": {"on_each_member's_sign": {"agree": 3, "disagree": 0}, "on_each_pair's_order": {"agree": 1, "disagree": 1, "too_close_to_tell": 1}, "mean_difference": -0.287, "mean_absolute_difference_as_percent_of_the_mean_size": 15.0, "mean_absolute_difference_in_changes_between_members_as_percent_of_their_mean_size": 100.0}}}]}